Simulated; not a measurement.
{"material": "R3m GeTe(11-20) on I-42d CuAlS₂(110)", "family": "junctions of semiconductors and insulators", "design": {"substrate": "CuAlS2", "film": "GeTe", "fit": 1}, "method": "One abrupt interface between two stoichiometric slabs in vacuum, at 0 K, with the film strained to the substrate. Indices are on the axes of each space group's standard setting. Each crystal was relaxed beforehand in r²SCAN+rVV10 in VASP. The learned potential PET-MAD ranked its faces and endings, and with D3 chose the arrangement, and but for magnetic metals and some other magnets set the film's thinning and inner displacements and each slab's far face, which DFT holds as they are. r²SCAN+rVV10 in our DFT code (PAW, 480 eV, dipole correction) relaxed up to 6 Å on each side of the interface, and the same atoms of each slab alone, for up to three pairs of endings. The values are those of the pair with the highest work of separation less the cost of its two cuts, which is the potential's. Band edges are those of the unstrained bulk crystals in HSE06, plus any spin–orbit shift, lined up by the atoms' potentials in each slab's middle, and followed to the interface along any field there. The spin–orbit shifts of GeTe are HSE06's own, on that build. They're how far the whole zone's edges move, against the mean potential, when the coupling is turned on. The spin–orbit shifts of CuAlS₂ are from r²SCAN in VASP.", "check_against_measurements": {"summary": "The valence offsets were compared with published measurements on 103 pairs, whatever face was measured, and the conduction offsets on 40, many of them derived from measured gaps. They were 0.91 and 0.93 eV off (root mean square). Half of the valence offsets were within 0.38 eV, but 19 missed by over 1 eV, and the worst by 3.9 eV. Sorted afterwards, those with a face that is said to be made neutral by a partly filled plane, or with a warning of a field, did no better than predicting no change, and those with a gap of over 6 eV were about 1.2 eV off. The work and the dipole are unchecked. About a fifth of the library was added after this comparison: most of its magnets, ordered alloys and semimetals, every crystal of over 24 atoms, and those with Pr, Nd or a noble gas.", "properties": {"valence offset": {"bar": "missed, with a mean error in a change of 0.92 eV, against a bar of 0.35 and 1.76 for predicting no change", "least_change_taken_as_resolved": "0.95 eV"}, "conduction offset": {"bar": "missed, with a mean error in a change of 0.70 eV, against a bar of 0.35 and 1.42 for predicting no change", "least_change_taken_as_resolved": "0.95 eV"}}}, "known_limit": "Our DFT code often warns that a k-mesh, which is shifted off Γ, lacks the crystal's symmetry. For 107 bulk crystals with that warning, the HSE06 gaps were within 0.1 eV of VASP's. Its effect on the slabs is untested.", "warnings": ["Nothing tests how far the two crystals would react in time, or whether this interface could be grown. Other faces, endings or oxygen contents can give very different values."], "caution": "Some of these results are doubtful; see the notes after them.", "substrate": {"formula": "CuAlS2", "space_group": "I-42d", "lattice_lengths_A": [5.277, 5.277, 10.446], "face": "(110)", "cells_in_the_ending": 1, "outer_planes_before_relaxing": "CuAlS₂, CuAlS₂ at 1.9 Å", "on_the_relaxed_bare_face": "each element's outermost atom lies at a depth of 0.0 Å for S, 0.9 Å for Cu and 0.9 Å for Al", "hse06_gap_eV": 3.14, "r2scan_rvv10_gap_without_spin_orbit_coupling_eV": 2.24, "spin_orbit_coupling_included": true, "bare_ionisation_energy_eV": 6.41, "bare_electron_affinity_eV": 3.27}, "film": {"formula": "GeTe", "space_group": "R3m", "lattice_lengths_A": [4.177, 4.177, 10.751], "face": "(11-20)", "cells_in_the_ending": 1, "outer_planes_before_relaxing": "GeTe, GeTe at 2.1 Å", "on_the_relaxed_bare_face": "each element's outermost atom lies at a depth of 0.0 Å for Te and 0.2 Å for Ge", "note": "The lattice lengths are the unstrained crystal's, and the bare levels the strained film's.", "hse06_gap_eV": 0.6, "r2scan_rvv10_gap_without_spin_orbit_coupling_eV": 0.55, "spin_orbit_coupling_included": true, "bare_ionisation_energy_eV": 4.66, "bare_electron_affinity_eV": 4.06}, "fit": "3 cells of GeTe(11-20) on 2 of CuAlS₂(110), with [1-102] along [1-10], in 78.0 Å² and 146 atoms; the film is strained by +2.2% and −2.0% in the plane and +0.2% along its normal", "values": {"valence_offset_eV": 1.13, "conduction_offset_eV": -1.41, "work_of_separation_J_per_m2": 0.43, "shortest_distance_across_A": 2.48, "interface_dipole_eV": -0.63, "alignment": "straddling (type I), with the lower conduction edge in GeTe and the higher valence edge in GeTe"}, "standard_errors": {}, "definitions": {"valence_offset_eV": "The film's valence edge less the substrate's.", "conduction_offset_eV": "The film's conduction edge less the substrate's.", "work_of_separation_J_per_m2": "The energy to part the interface into two relaxed slabs, with the film still strained.", "shortest_distance_across_A": "The shortest distance between an atom of the substrate and one of the film.", "interface_dipole_eV": "How far joining raises the film's levels against the substrate's, from where a common vacuum level puts them."}, "search": ["the learned potential PET-MAD, with D3's dispersion, relaxed 32 placings, and has a work of separation of 0.46 J/m² for this one", "CuAlS₂ ends, before relaxing and in one cell of its face, in CuAlS₂, CuAlS₂ at 1.9 Å", "GeTe ends, before relaxing and in one cell of its face, in GeTe, GeTe at 2.1 Å"], "other_endings": [], "bonding": "shortest distance across 2.48 Å (Ge–S, the film's atom first); contacts within 1.17 times their covalent radii and 0.7 Å of both atoms' shortest: Ge–S 1.3 per nm² at 2.48 Å, Te–Al 2.6 per nm² at 2.68–2.74 Å", "structure": {"cell_A": [[4.338, 6.073, 0.0], [-8.5, 6.073, 0.0], [0.0, 0.0, 53.76]], "symbols": "S Cu Al S S Cu Al S S Cu Al S S Cu Al S S Cu Al S S Cu Al S S Cu Al S S Cu Al S S Cu Al S S Cu Al S S Cu Al S S Cu Al S S Cu Al S S Cu Al S S Cu Al S S Cu Al S S Cu Al S S Cu Al S S Cu Al S S Cu Al S Ge Te Ge Te Ge Te Ge Te Ge Te Ge Te Ge Te Ge Te Ge Te Ge Te Ge Te Ge Te Ge Te Ge Te Ge Te Ge Te Ge Te Ge Te Ge Te Ge Te Ge Te Ge Te Ge Te Ge Te Ge Te Ge Te Ge Te Ge Te Ge Te Ge Te Ge Te Ge Te Ge Te", "substrate_atoms": 80, "positions_from_the_learned_potential_A": [[-1.0, 5.33, 6.53], [-5.64, 6.25, 7.44], [-3.41, 9.49, 7.45], [-5.28, 8.42, 6.9], [0.04, 2.18, 8.71], [-1.89, 5.83, 8.55], [2.13, 3.02, 8.73], [2.25, 5.28, 8.8], [-5.29, 8.34, 10.6], [-3.12, 9.09, 10.56], [-5.27, 6.08, 10.6], [-0.98, 5.32, 10.63], [2.21, 5.33, 12.45], [2.17, 3.04, 12.47], [-2.08, 6.07, 12.47], [0.01, 2.26, 12.5], [-1.03, 5.29, 14.31], [-5.29, 6.07, 14.34], [-3.12, 9.11, 14.34], [-5.25, 8.37, 14.36], [0.04, 2.3, 16.18], [-2.08, 6.07, 16.2], [2.17, 3.04, 16.2], [2.18, 5.29, 16.23], [-5.28, 8.33, 18.05], [-3.12, 9.11, 18.07], [-5.29, 6.07, 18.07], [-1.0, 5.33, 18.09], [2.21, 5.33, 19.94], [-6.27, 9.09, 20.0], [-2.08, 6.1, 19.93], [0.06, 2.25, 19.89], [-0.96, 5.28, 21.72], [-5.16, 6.11, 21.86], [-3.13, 9.11, 21.8], [-5.28, 8.4, 21.98], [-0.15, 2.35, 23.55], [-0.13, 0.12, 23.35], [1.96, 3.09, 23.75], [2.24, 5.31, 23.84], [-7.42, 5.33, 6.53], [0.78, 6.25, 7.44], [-1.33, 3.42, 7.45], [-3.2, 2.35, 6.9], [-2.04, 8.26, 8.71], [-3.97, 11.91, 8.55], [0.05, 9.09, 8.73], [-4.16, 5.28, 8.8], [1.13, 8.34, 10.6], [-1.04, 3.02, 10.56], [1.15, 6.08, 10.6], [-7.4, 5.32, 10.63], [-4.21, 5.33, 12.45], [0.09, 9.11, 12.47], [4.34, 6.07, 12.47], [-2.07, 8.33, 12.5], [-3.11, 11.37, 14.31], [1.13, 6.07, 14.34], [-1.04, 3.04, 14.34], [-3.17, 2.3, 14.36], [-2.04, 8.37, 16.18], [4.34, 6.07, 16.2], [0.09, 9.11, 16.2], [-4.24, 5.29, 16.23], [1.14, 8.33, 18.05], [-1.04, 3.04, 18.07], [1.13, 6.07, 18.07], [-7.42, 5.33, 18.09], [-4.21, 5.34, 19.92], [0.05, 9.11, 19.91], [-8.49, 6.07, 19.94], [-2.11, 8.35, 19.92], [-7.36, 5.3, 21.76], [1.24, 6.08, 21.92], [-1.07, 3.03, 21.67], [-3.19, 2.3, 21.78], [-1.94, 8.25, 23.45], [-2.49, 6.07, 23.14], [-4.24, 3.1, 23.64], [-4.42, 5.32, 23.88], [-7.31, 5.78, 46.97], [-3.01, 8.5, 47.23], [-5.08, 8.69, 45.36], [3.36, 5.49, 45.16], [-7.15, 5.81, 42.84], [-2.98, 8.53, 42.91], [-4.89, 8.76, 40.87], [3.4, 5.49, 40.87], [-7.06, 5.72, 38.78], [-2.99, 8.53, 38.78], [-4.89, 8.76, 36.68], [3.4, 5.49, 36.69], [-7.06, 5.72, 34.59], [-2.99, 8.53, 34.59], [-4.89, 8.76, 32.5], [3.4, 5.49, 32.5], [-7.18, 5.73, 30.52], [-2.89, 8.54, 30.52], [-4.93, 8.78, 28.31], [3.43, 5.53, 27.95], [-7.29, 5.78, 26.06], [-3.17, 8.52, 26.32], [-3.03, 5.78, 46.97], [-3.07, 2.42, 47.23], [-0.8, 8.69, 45.36], [-5.2, 5.49, 45.16], [-2.87, 5.81, 42.84], [-3.04, 2.45, 42.91], [-0.61, 8.76, 40.87], [-5.16, 5.49, 40.87], [-2.78, 5.72, 38.78], [-3.05, 2.45, 38.78], [-0.61, 8.76, 36.68], [-5.16, 5.49, 36.69], [-2.78, 5.72, 34.59], [-3.05, 2.45, 34.59], [-0.61, 8.76, 32.5], [-5.16, 5.49, 32.5], [-2.8, 5.76, 30.44], [-3.02, 2.46, 30.38], [-0.88, 8.63, 27.94], [-5.29, 5.4, 27.99], [-3.09, 5.76, 26.22], [-3.14, 2.38, 25.96], [1.25, 5.78, 46.97], [1.21, 2.42, 47.23], [-0.86, 2.62, 45.36], [-0.92, 5.49, 45.16], [1.41, 5.81, 42.84], [1.24, 2.45, 42.91], [-0.67, 2.69, 40.87], [-0.88, 5.49, 40.87], [1.5, 5.72, 38.78], [1.23, 2.45, 38.78], [-0.67, 2.69, 36.68], [-0.88, 5.49, 36.69], [1.5, 5.72, 34.59], [1.23, 2.45, 34.59], [-0.67, 2.69, 32.5], [-0.88, 5.49, 32.5], [1.34, 5.81, 30.4], [1.19, 2.46, 30.43], [-0.76, 2.71, 28.37], [-0.93, 5.5, 28.38], [1.23, 5.68, 26.08], [1.56, 2.42, 26.36]], "relaxed_positions_A": [[-1.0, 5.33, 6.53], [-5.64, 6.25, 7.44], [-3.41, 9.49, 7.45], [-5.28, 8.42, 6.9], [0.04, 2.18, 8.71], [-1.89, 5.83, 8.55], [2.13, 3.02, 8.73], [2.25, 5.28, 8.8], [-5.29, 8.34, 10.6], [-3.12, 9.09, 10.56], [-5.27, 6.08, 10.6], [-0.98, 5.32, 10.63], [2.21, 5.33, 12.45], [2.17, 3.04, 12.47], [-2.08, 6.07, 12.47], [0.01, 2.26, 12.5], [-1.03, 5.29, 14.31], [-5.29, 6.07, 14.34], [-3.12, 9.11, 14.34], [-5.25, 8.37, 14.36], [0.04, 2.3, 16.18], [-2.08, 6.07, 16.2], [2.17, 3.04, 16.2], [2.18, 5.29, 16.23], [-5.28, 8.33, 18.05], [-3.12, 9.11, 18.07], [-5.29, 6.07, 18.07], [-1.0, 5.33, 18.09], [2.21, 5.33, 19.94], [-6.28, 9.09, 20.01], [-2.07, 6.1, 19.92], [0.05, 2.25, 19.9], [-0.97, 5.29, 21.73], [-5.18, 6.09, 21.88], [-3.12, 9.11, 21.82], [-5.28, 8.39, 21.98], [-0.15, 2.35, 23.57], [-0.12, 0.11, 23.4], [1.95, 3.1, 23.74], [2.22, 5.32, 23.84], [-7.42, 5.33, 6.53], [0.78, 6.25, 7.44], [-1.33, 3.42, 7.45], [-3.2, 2.35, 6.9], [-2.04, 8.26, 8.71], [-3.97, 11.91, 8.55], [0.05, 9.09, 8.73], [-4.16, 5.28, 8.8], [1.13, 8.34, 10.6], [-1.04, 3.02, 10.56], [1.15, 6.08, 10.6], [-7.4, 5.32, 10.63], [-4.21, 5.33, 12.45], [0.09, 9.11, 12.47], [4.34, 6.07, 12.47], [-2.07, 8.33, 12.5], [-3.11, 11.37, 14.31], [1.13, 6.07, 14.34], [-1.04, 3.04, 14.34], [-3.17, 2.3, 14.36], [-2.04, 8.37, 16.18], [4.34, 6.07, 16.2], [0.09, 9.11, 16.2], [-4.24, 5.29, 16.23], [1.14, 8.33, 18.05], [-1.04, 3.04, 18.07], [1.13, 6.07, 18.07], [-7.42, 5.33, 18.09], [-4.21, 5.34, 19.93], [0.05, 9.12, 19.92], [-8.49, 6.06, 19.94], [-2.11, 8.35, 19.93], [-7.37, 5.3, 21.77], [1.22, 6.08, 21.91], [-1.07, 3.03, 21.68], [-3.19, 2.3, 21.78], [-1.94, 8.25, 23.48], [-2.5, 6.08, 23.15], [-4.24, 3.1, 23.63], [-4.42, 5.31, 23.89], [-7.29, 5.78, 46.94], [-2.99, 8.5, 47.19], [-5.06, 8.7, 45.32], [3.37, 5.5, 45.12], [-7.13, 5.82, 42.81], [-2.96, 8.53, 42.87], [-4.88, 8.76, 40.83], [3.42, 5.49, 40.84], [-7.04, 5.72, 38.74], [-2.97, 8.53, 38.74], [-4.88, 8.76, 36.65], [3.42, 5.49, 36.65], [-7.04, 5.72, 34.55], [-2.97, 8.53, 34.56], [-4.88, 8.76, 32.46], [3.42, 5.49, 32.46], [-7.17, 5.75, 30.5], [-2.88, 8.52, 30.5], [-4.94, 8.79, 28.33], [3.4, 5.54, 27.94], [-7.3, 5.81, 26.05], [-3.16, 8.48, 26.36], [-3.01, 5.78, 46.94], [-3.05, 2.43, 47.19], [-0.78, 8.7, 45.32], [-5.18, 5.5, 45.12], [-2.85, 5.82, 42.81], [-3.02, 2.46, 42.87], [-0.6, 8.76, 40.83], [-5.14, 5.49, 40.84], [-2.76, 5.72, 38.74], [-3.03, 2.46, 38.74], [-0.6, 8.76, 36.65], [-5.14, 5.49, 36.65], [-2.76, 5.72, 34.55], [-3.03, 2.46, 34.56], [-0.6, 8.76, 32.46], [-5.14, 5.49, 32.46], [-2.79, 5.77, 30.45], [-3.01, 2.46, 30.33], [-0.88, 8.63, 27.96], [-5.31, 5.39, 28.0], [-3.1, 5.74, 26.28], [-3.16, 2.36, 25.97], [1.27, 5.78, 46.94], [1.23, 2.43, 47.19], [-0.84, 2.62, 45.32], [-0.9, 5.5, 45.12], [1.43, 5.82, 42.81], [1.26, 2.46, 42.87], [-0.65, 2.69, 40.83], [-0.86, 5.49, 40.84], [1.51, 5.72, 38.74], [1.25, 2.46, 38.74], [-0.65, 2.69, 36.65], [-0.86, 5.49, 36.65], [1.51, 5.72, 34.55], [1.25, 2.46, 34.56], [-0.65, 2.69, 32.46], [-0.86, 5.49, 32.46], [1.38, 5.82, 30.39], [1.21, 2.45, 30.42], [-0.78, 2.72, 28.39], [-0.94, 5.49, 28.38], [1.21, 5.68, 26.08], [1.57, 2.41, 26.37]], "largest_force_eV_per_A": 0.042}, "notes_on_the_results": {"warnings": ["The comparison with measurements had no search of the whole zone, and took every spin–orbit shift from r²SCAN, so it doesn't test how the edges of GeTe are found here."]}, "run_times": ["structure search with the learned potential PET-MAD and D3 (146 atoms): 262 s on 16 vCPUs (AMD EPYC).", "r²SCAN+rVV10 potentials and edges of a bulk crystal in our DFT code, 2 runs (2 to 8 atoms): 6 to 11 s each on 16 vCPUs (AMD EPYC).", "HSE06 band edges of a bulk crystal in our DFT code, 2 runs (2 to 8 atoms): 11 to 15 s each on 16 vCPUs (AMD EPYC).", "r²SCAN+rVV10 relaxation of a slab in our DFT code, 3 runs (66 to 146 atoms): 54 to 244 s each on 16 vCPUs (AMD EPYC, Intel Xeon).", "r²SCAN+rVV10 single point of a slab in our DFT code, 3 runs (66 to 146 atoms): 42 to 152 s each on 16 vCPUs (AMD EPYC).", "HSE06 band edges of CuAlS₂, at listed points and over the zone, in our DFT code (8 atoms): 19 s on 16 vCPUs (AMD EPYC).", "HSE06 band edges of GeTe, at listed points and over the zone, in our DFT code (2 atoms): 11 s on 16 vCPUs (AMD EPYC).", "HSE06 band edges of GeTe over the zone, without and with spin–orbit coupling, each started from r²SCAN, in our DFT code (2 atoms): 110 s on 16 vCPUs (Intel Xeon)."]}